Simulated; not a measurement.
{"material": "amorphous Si₅₁Al₃₀La₁₉ oxynitride with 39% N", "family": "silicate, aluminate and oxynitride glasses", "design": {"Al": 30, "Mg": 0, "Sr": 0, "La": 19, "Y": 0, "Sc": 0, "Ta": 0, "Ti": 0, "nitrogen": 39}, "nominal_atomic_percent": {"Si": 20.66, "Al": 12.15, "La": 7.7, "O": 36.29, "N": 23.2}, "method": "One small cell of this glass, which a learned potential quenched from the melt. r²SCAN in the DFT code relaxed the atoms without spin, in a cell whose volume the potential had set, and HSE06 was run on the result. A gap lies between a cell's highest filled and lowest empty levels at Γ, so tail and defect states count. The formation energy is from the elements' crystals and O₂ and N₂ molecules, with no correction. The quench is many orders of magnitude faster than any real melt's, and the glass has no hydrogen or pores, so a deposited film may be denser or lighter. This composition may crystallise, unmix or lose nitrogen when it is really melted.", "check_against_measurements": "None of these values has been checked against measurements.", "atoms_in_the_cell": {"Al": 10, "La": 6, "N": 18, "O": 29, "Si": 16}, "shows_crystalline_order": false, "formation_energy_ev_per_atom": -2.385, "r2scan_gap_ev": 2.99, "hse06_gap_ev": 4.058, "relaxation": {"converged": true, "steps": 8, "energy_change_ev": -0.118, "largest_force_left_ev_per_angstrom": 0.035}, "structure_from_the_learned_potential": {"cubic_cell_side_angstrom": 10.054, "positions_angstrom": {"Al": [[0.456, 1.76, 3.747], [4.481, 2.09, 9.575], [1.642, 3.637, 9.269], [1.021, 9.359, 4.791], [8.121, 3.999, 3.383], [7.312, 1.411, 0.604], [9.699, 1.127, 9.653], [2.096, 0.613, 8.714], [2.184, 4.057, 2.032], [2.166, 6.415, 4.245]], "La": [[3.648, 1.164, 2.721], [8.274, 7.597, 4.246], [5.662, 4.892, 5.171], [4.52, 8.717, 6.43], [4.212, 5.602, 8.896], [1.338, 7.303, 1.244]], "N": [[3.435, 0.549, 9.952], [6.08, 0.252, 6.879], [8.963, 6.198, 6.962], [8.715, 5.11, 9.493], [1.066, 5.355, 5.322], [0.979, 4.429, 0.683], [1.276, 4.963, 8.064], [1.827, 0.93, 4.743], [8.182, 5.371, 4.611], [7.634, 9.909, 1.726], [3.499, 8.576, 1.851], [7.984, 0.901, 9.048], [8.942, 2.555, 4.11], [5.683, 2.178, 0.95], [5.866, 4.993, 0.503], [8.264, 8.638, 7.516], [6.428, 6.363, 8.325], [6.735, 2.906, 5.882]], "O": [[4.494, 9.434, 4.193], [3.399, 7.89, 9.262], [5.62, 9.022, 0.228], [9.417, 7.994, 2.214], [8.756, 4.833, 2.037], [1.058, 2.025, 9.039], [0.634, 8.572, 6.298], [3.995, 6.909, 4.226], [5.02, 2.504, 7.964], [1.507, 7.981, 3.881], [0.27, 7.327, 8.852], [8.663, 0.993, 6.407], [7.493, 7.243, 0.615], [1.633, 2.523, 2.684], [0.237, 0.19, 1.046], [9.325, 3.604, 6.467], [6.057, 7.881, 2.704], [6.357, 3.907, 3.049], [4.309, 1.919, 5.456], [0.549, 9.796, 8.587], [6.523, 7.292, 5.877], [2.164, 5.672, 2.679], [8.875, 2.54, 0.711], [3.954, 3.691, 2.233], [3.548, 5.331, 6.525], [2.197, 3.051, 6.476], [9.775, 10.049, 3.631], [2.889, 0.522, 7.147], [3.341, 3.48, 9.635]], "Si": [[5.518, 3.769, 1.617], [7.484, 7.106, 7.249], [9.258, 9.616, 2.093], [5.615, 1.871, 6.591], [9.368, 4.152, 0.734], [2.018, 4.678, 6.557], [3.979, 9.02, 0.267], [7.141, 5.855, 9.826], [9.969, 8.55, 7.753], [7.672, 0.236, 7.548], [4.448, 8.139, 3.187], [9.85, 5.783, 8.383], [9.428, 5.073, 5.727], [2.746, 1.635, 5.944], [6.749, 8.511, 1.278], [8.371, 2.465, 5.724]]}}, "structure_relaxed_by_dft": {"cubic_cell_side_angstrom": 10.054, "positions_angstrom": {"Al": [[0.486, 1.774, 3.732], [4.472, 2.076, 9.562], [1.646, 3.627, 9.265], [1.041, 9.362, 4.756], [8.16, 4.008, 3.357], [7.287, 1.417, 0.604], [9.673, 1.149, 9.642], [2.072, 0.6, 8.707], [2.206, 4.046, 2.008], [2.148, 6.391, 4.228]], "La": [[3.697, 1.185, 2.725], [8.424, 7.61, 4.336], [5.691, 4.915, 5.117], [4.597, 8.737, 6.459], [4.236, 5.558, 8.891], [1.302, 7.293, 1.236]], "N": [[3.438, 0.528, 9.917], [6.077, 0.298, 6.922], [8.978, 6.209, 6.944], [8.726, 5.13, 9.494], [1.065, 5.315, 5.306], [0.99, 4.409, 0.682], [1.293, 4.962, 8.059], [1.851, 0.926, 4.727], [8.186, 5.355, 4.61], [7.604, 9.919, 1.731], [3.467, 8.653, 1.916], [7.961, 0.917, 9.044], [8.98, 2.576, 4.106], [5.651, 2.175, 0.957], [5.891, 4.988, 0.51], [8.254, 8.643, 7.498], [6.44, 6.391, 8.331], [6.742, 2.924, 5.873]], "O": [[4.529, 9.427, 4.236], [3.328, 7.819, 9.391], [5.58, 8.991, 0.254], [9.375, 8.005, 2.213], [8.812, 4.874, 2.044], [1.049, 2.021, 9.025], [0.591, 8.578, 6.257], [3.949, 6.915, 4.226], [5.008, 2.554, 7.962], [1.392, 7.915, 3.877], [0.287, 7.33, 8.824], [8.644, 0.991, 6.393], [7.482, 7.261, 0.611], [1.681, 2.499, 2.654], [0.202, 0.2, 1.028], [9.308, 3.592, 6.495], [6.018, 7.861, 2.701], [6.405, 3.887, 3.02], [4.305, 1.917, 5.47], [0.532, 9.786, 8.567], [6.545, 7.288, 5.871], [2.152, 5.672, 2.652], [8.858, 2.565, 0.727], [3.98, 3.739, 2.268], [3.56, 5.274, 6.498], [2.177, 3.023, 6.498], [9.806, 0.012, 3.6], [2.884, 0.501, 7.147], [3.337, 3.47, 9.666]], "Si": [[5.528, 3.768, 1.62], [7.493, 7.103, 7.247], [9.23, 9.625, 2.083], [5.608, 1.917, 6.596], [9.375, 4.171, 0.735], [2.021, 4.658, 6.545], [3.944, 9.006, 0.301], [7.147, 5.872, 9.834], [9.96, 8.541, 7.728], [7.675, 0.242, 7.548], [4.438, 8.148, 3.214], [9.862, 5.784, 8.372], [9.42, 5.04, 5.738], [2.747, 1.621, 5.956], [6.727, 8.506, 1.296], [8.379, 2.462, 5.705]]}}, "run_times": ["a learned potential's quench at 7 K/ps in LAMMPS, 4 melts to a run, 4 runs (400 atoms): 4,676 to 4,713 s each on 4 vCPUs (AMD EPYC).", "a learned potential's quench of 6 small cells in LAMMPS (79 atoms): 247 s on 4 vCPUs (AMD EPYC).", "r²SCAN relaxation, 6 runs (79 atoms): 23 to 71 s each on 16 vCPUs (AMD EPYC, Intel Xeon).", "r²SCAN single point, 6 runs (79 atoms): 6 to 14 s each on 16 vCPUs (AMD EPYC).", "HSE06 single point, 6 runs (79 atoms): 12 to 36 s each on 16 vCPUs (AMD EPYC, Intel Xeon)."]}